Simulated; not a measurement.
{"formula": "ThNAt", "space_group": "P4/nmm", "property": "orbital make-up of the electronic states", "method": {"name": "r²SCAN+rVV10, with Löwdin's projections of the states", "program": "our DFT code", "known_error": "In our tests on 61 crystals, our DFT code and VASP agreed within 0.05 eV on a centre and 1 point on a share nine times in ten, but another choice of orbitals often changes a share by 10 to 60% of itself, and typically moves a centre by 0.1 eV, or by 0.3 for an early metal's d and 0.7 for a metal's p."}, "notes": ["Our DFT code projects the states on free atoms' orbitals, made orthogonal by Löwdin's method, and our own script averages over energy, so counts and shares are approximate.", "A shell's centre is the mean energy of the middle 80% of its filled states, over all its element's atoms, and its marks are the means around their 10% and 90% points. Its count includes its share of the bonds, so a formally empty shell has one too.", "What a shell has below the lowest energy that is counted, as in the 2s bands of N, O and F, is left out, so its count can be short.", "Energies are from the valence-band top, and states are counted down to −12 eV. A shell may have gaps between its marks, so its centre is a mean and needn't be a level. Weight in a distant band can pull a mark far out, and the centre too.", "The shares of the highest filled and the lowest empty state are means over any states that are degenerate with them. Those within 0.3 eV can differ, since a flatter band nearby can outweigh that state.", "In reality the 5f states of Th are much changed by spin–orbit coupling and by correlation, which are left out, so their figures are only a rough guide.", "The rest of the states lies in shells that aren't named, such as most elements' outer s, or in no orbital, as between the atoms. Most metals' empty p shells aren't projected on, so their neighbours' counts and shares take in part of that weight.", "The d shell of Th is wide enough to take in part of the neighbours' states, so its weight in the filled states can be too high.", "The f shell of Th is empty in the free atom, so its count is mixed in from other states, and its weight in the filled states depends much on the projection.", "r²SCAN puts the empty f levels of Th too low, so their share of the lowest empty states can be too high.", "These states are calculated without spin–orbit coupling, which would split At 6p, Th 5f and Th 6d.", "The remaining notes are on the crystal's structure and ground state.", "Nearly all the compounds of At from which the hull is built are copies of like elements' compounds, so a missing competing phase is likelier than usual.", "Spin–orbit coupling, left out unless a result names it, is strong in At. In our r²SCAN tests it raised four astatides' formation energies by 0.2 eV per At atom, lowered KAtF₄'s by as much, and narrowed the astatides' gaps by up to 0.9 eV.", "The gap in r²SCAN+rVV10 is typically 20 to 30% too narrow, by our tests.", "With spin–orbit coupling a gap in r²SCAN+rVV10 is usually too narrow, so it needn't be nearer the real one than the gap without."], "values": {"filled_shells": {"Th 6d": {"electrons_per_atom": 1.9, "centre_eV": -2.54, "lower_mark_eV": -7.6, "upper_mark_eV": -1.3}, "Th 5f": {"electrons_per_atom": 0.7, "centre_eV": -1.34, "lower_mark_eV": -4.5, "upper_mark_eV": -0.4}, "N 2p": {"electrons_per_atom": 3.8, "centre_eV": -1.77, "lower_mark_eV": -3.1, "upper_mark_eV": -0.5}, "At 6p": {"electrons_per_atom": 5.2, "centre_eV": -1.79, "lower_mark_eV": -3.2, "upper_mark_eV": -0.6}}, "shares_within_0.3_eV_of_the_valence_band_top_percent": {"At 6p": 57, "N 2p": 30, "Th 5f": 9, "Th 6d": 1, "the rest": 3}, "shares_within_0.3_eV_of_the_conduction_band_bottom_percent": {"Th 5f": 54, "Th 6d": 35, "At 6p": 1, "N 2p": 1, "the rest": 10}, "shares_of_the_highest_filled_state_percent": {"At 6p": 63, "N 2p": 27, "Th 5f": 8, "the rest": 2}, "shares_of_the_lowest_empty_state_percent": {"Th 5f": 52, "Th 6d": 37, "the rest": 11}}, "structure": {"origin_choice": 2, "cell": {"a": 4.134, "c": 9.618}, "sites": [["Th", "2c", 0.25, 0.25, 0.1169], ["N", "2a", 0.75, 0.25, 0], ["At", "2c", 0.25, 0.25, 0.6655]], "relaxed_in": "r²SCAN+rVV10", "starting_structure": "a guess, made by putting other elements into another crystal's structure, with its cell estimated from like compounds, by learned potentials and a fit to DFT's volumes"}, "ground_state": {"method": "r²SCAN+rVV10", "program": "our DFT code", "energy_above_hull_meV_per_atom": 0, "magnetic_order": "none"}, "run_times": {"this_property": ["Our DFT code, r²SCAN+rVV10 single point with density of states (6 atoms, 108 k-points, 1,176-point k-mesh for the density of states): 20 s on 16 vCPUs (Intel Xeon)."]}}